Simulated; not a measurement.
{"material": "P2₁/m TiS₃(10-1) on R-3m CuRhO₂(10-14)", "family": "junctions of semiconductors and insulators", "design": {"substrate": "CuRhO2", "film": "TiS3", "fit": 1}, "method": "One abrupt interface between two stoichiometric slabs in vacuum, at 0 K, with the film strained to the substrate. Indices are on the axes of each space group's standard setting. Each crystal was relaxed beforehand in r²SCAN+rVV10 in VASP. The learned potential PET-MAD ranked its faces and endings, and with D3 chose the arrangement, and but for magnetic metals and some other magnets set the film's thinning and inner displacements and each slab's far face, which DFT holds as they are. r²SCAN+rVV10 in our DFT code (PAW, 480 eV, dipole correction) relaxed up to 6 Å on each side of the interface, and the same atoms of each slab alone, for up to three pairs of endings. The values are those of the pair with the highest work of separation less the cost of its two cuts, which is the potential's less what the bare slabs gain in DFT. Band edges are those of the unstrained bulk crystals in HSE06, plus any spin–orbit shift from r²SCAN in VASP, lined up by the atoms' potentials in each slab's middle, and followed to the interface along any field there.", "check_against_measurements": {"summary": "The valence offsets were compared with published measurements on 103 pairs, whatever face was measured, and the conduction offsets on 40, many of them derived from measured gaps. They were 0.91 and 0.93 eV off (root mean square). Half of the valence offsets were within 0.38 eV, but 19 missed by over 1 eV, and the worst by 3.9 eV. Sorted afterwards, those with a face that is said to be made neutral by a partly filled plane, or with a warning of a field, did no better than predicting no change, and those with a gap of over 6 eV were about 1.2 eV off. The work and the dipole are unchecked. About a fifth of the library was added after this comparison: most of its magnets, ordered alloys and semimetals, every crystal of over 24 atoms, and those with Pr, Nd or a noble gas.", "properties": {"valence offset": {"bar": "missed, with a mean error in a change of 0.92 eV, against a bar of 0.35 and 1.76 for predicting no change", "least_change_taken_as_resolved": "0.95 eV"}, "conduction offset": {"bar": "missed, with a mean error in a change of 0.70 eV, against a bar of 0.35 and 1.42 for predicting no change", "least_change_taken_as_resolved": "0.95 eV"}}}, "known_limit": "Our DFT code often warns that a k-mesh, which is shifted off Γ, lacks the crystal's symmetry. For 107 bulk crystals with that warning, the HSE06 gaps were within 0.1 eV of VASP's. Its effect on the slabs is untested.", "warnings": ["Nothing tests how far the two crystals would react in time, or whether this interface could be grown. Other faces, endings or oxygen contents can give very different values."], "caution": "Some of these results are doubtful; see the notes after them.", "substrate": {"formula": "CuRhO2", "space_group": "R-3m", "lattice_lengths_A": [3.072, 3.072, 17.074], "face": "(10-14)", "cells_in_the_ending": 1, "outer_planes_before_relaxing": "O, CuRh at 1.3 Å, O at 2.3 Å, O at 2.6 Å", "on_the_relaxed_bare_face": "each element's outermost atom lies at a depth of 0.0 Å for O, 0.8 Å for Cu and 1.0 Å for Rh", "hse06_gap_eV": 2.29, "r2scan_rvv10_gap_without_spin_orbit_coupling_eV": 1.0, "spin_orbit_coupling_included": true, "bare_ionisation_energy_eV": 6.87, "bare_electron_affinity_eV": 4.57}, "film": {"formula": "TiS3", "space_group": "P2_1/m", "lattice_lengths_A": [4.988, 3.403, 8.81], "face": "(10-1)", "cells_in_the_ending": 1, "outer_planes_before_relaxing": "S, S₂ at 0.4 Å, Ti at 0.7 Å, Ti at 1.9 Å", "on_the_relaxed_bare_face": "each element's outermost atom lies at a depth of 0.0 Å for S and 0.9 Å for Ti", "note": "The lattice lengths are the unstrained crystal's, and the bare levels the strained film's.", "hse06_gap_eV": 1.09, "r2scan_rvv10_gap_without_spin_orbit_coupling_eV": 0.49, "spin_orbit_coupling_included": false, "bare_ionisation_energy_eV": 5.67, "bare_electron_affinity_eV": 4.58}, "fit": "2 cells of TiS₃(10-1) on 3 of CuRhO₂(10-14), with [010] along [20-2-1], in 61.8 Å² and 200 atoms; the film is strained by −1.5% and −3.5% in the plane and +1.9% along its normal", "values": {"valence_offset_eV": 0.69, "conduction_offset_eV": -0.51, "work_of_separation_J_per_m2": 0.74, "shortest_distance_across_A": 2.14, "interface_dipole_eV": -0.51, "alignment": "straddling (type I), with the lower conduction edge in TiS₃ and the higher valence edge in TiS₃"}, "standard_errors": {}, "definitions": {"valence_offset_eV": "The film's valence edge less the substrate's.", "conduction_offset_eV": "The film's conduction edge less the substrate's.", "work_of_separation_J_per_m2": "The energy to part the interface into two relaxed slabs, with the film still strained.", "shortest_distance_across_A": "The shortest distance between an atom of the substrate and one of the film.", "interface_dipole_eV": "How far joining raises the film's levels against the substrate's, from where a common vacuum level puts them."}, "search": ["the learned potential PET-MAD, with D3's dispersion, relaxed 32 placings, and has a work of separation of 0.85 J/m² for this one", "CuRhO₂ ends, before relaxing and in one cell of its face, in O, CuRh at 1.3 Å, O at 2.3 Å, O at 2.6 Å", "TiS₃ ends, before relaxing and in one cell of its face, in S, S₂ at 0.4 Å, Ti at 0.7 Å, Ti at 1.9 Å"], "other_endings": [], "bonding": "shortest distance across 2.14 Å (Ti–O, the film's atom first); contacts within 1.17 times their covalent radii and 0.7 Å of both atoms' shortest: Ti–O 1.6 per nm² at 2.14 Å, S–Cu 3.2 per nm² at 2.39–2.75 Å, S–Rh 1.6 per nm² at 2.41 Å", "structure": {"cell_A": [[0.0, 6.706, 0.0], [-9.216, 0.0, 0.0], [0.0, 0.0, 60.48]], "symbols": "O Cu Rh O O Cu Rh O O Cu Rh O O Cu Rh O O Cu Rh O O Cu Rh O O Cu Rh O O Cu Rh O O Cu Rh O O Cu Rh O O Cu Rh O O Cu Rh O O Cu Rh O O Cu Rh O O Cu Rh O O Cu Rh O O Cu Rh O O Cu Rh O O Cu Rh O O Cu Rh O O Cu Rh O O Cu Rh O O Cu Rh O O Cu Rh O O Cu Rh O O Cu Rh O O Cu Rh O O Cu Rh O O Cu Rh O O Cu Rh O S S S Ti Ti S S S S S S Ti Ti S S S S S S Ti Ti S S S S S S Ti Ti S S S S S S Ti Ti S S S S S S Ti Ti S S S S S S Ti Ti S S S S S S Ti Ti S S S S S S Ti Ti S S S S S S Ti Ti S S S", "substrate_atoms": 120, "positions_from_the_learned_potential_A": [[-6.15, 3.31, 7.85], [-4.61, 1.1, 9.53], [-4.61, 3.41, 8.94], [-4.61, 6.05, 9.97], [-3.08, 3.78, 10.28], [-6.15, 2.24, 11.28], [-6.14, 5.55, 11.15], [-6.14, 0.63, 12.17], [-4.61, 5.11, 12.47], [-4.61, 3.56, 13.43], [-4.61, 0.21, 13.43], [-4.61, 2.01, 14.4], [-3.07, 6.52, 14.72], [-6.14, 4.97, 15.69], [-6.14, 1.62, 15.69], [-6.14, 3.42, 16.66], [-4.61, 1.22, 16.98], [-4.61, 6.38, 17.95], [-4.61, 3.02, 17.95], [-4.61, 4.83, 18.92], [-3.07, 2.63, 19.24], [-6.14, 1.08, 20.21], [-6.14, 4.43, 20.21], [-6.14, 6.23, 21.17], [-4.61, 4.04, 21.5], [-4.61, 2.48, 22.46], [-4.61, 5.84, 22.46], [-4.61, 0.93, 23.43], [-3.07, 5.44, 23.75], [-6.16, 3.9, 24.75], [-6.14, 0.55, 24.72], [-6.14, 2.34, 25.7], [-4.6, 0.13, 25.98], [-4.45, 5.18, 26.78], [-4.58, 1.9, 27.02], [-4.46, 3.67, 27.87], [-3.07, 1.45, 28.21], [-6.87, 0.1, 29.01], [-6.04, 4.51, 28.75], [-4.6, 5.3, 29.82], [-3.08, 3.31, 7.85], [-1.54, 1.1, 9.53], [-1.54, 3.41, 8.94], [-1.54, 6.05, 9.97], [-0.0, 3.78, 10.28], [-3.08, 2.24, 11.28], [-3.07, 5.55, 11.15], [-3.07, 0.63, 12.17], [-1.54, 5.11, 12.47], [-1.54, 3.56, 13.43], [-1.54, 0.21, 13.43], [-1.54, 2.01, 14.4], [-0.0, 6.52, 14.72], [-3.07, 4.97, 15.69], [-3.07, 1.62, 15.69], [-3.07, 3.42, 16.66], [-1.54, 1.22, 16.98], [-1.54, 6.38, 17.95], [-1.54, 3.02, 17.95], [-1.54, 4.83, 18.92], [-0.0, 2.63, 19.24], [-3.07, 1.08, 20.21], [-3.07, 4.43, 20.21], [-3.07, 6.23, 21.17], [-1.54, 4.04, 21.5], [-1.54, 2.48, 22.46], [-1.54, 5.84, 22.46], [-1.54, 0.93, 23.43], [-0.0, 5.44, 23.75], [-3.08, 3.91, 24.76], [-3.07, 0.55, 24.72], [-3.07, 2.33, 25.7], [-1.54, 0.13, 25.99], [-1.59, 5.2, 26.84], [-1.53, 1.92, 27.03], [-1.5, 3.69, 27.91], [-0.0, 1.53, 28.26], [-3.72, 0.13, 29.27], [-2.99, 4.33, 29.11], [-1.38, 5.3, 29.98], [-0.0, 3.31, 7.85], [-7.68, 1.1, 9.53], [-7.68, 3.41, 8.94], [-7.68, 6.05, 9.97], [-6.15, 3.78, 10.28], [-0.0, 2.24, 11.28], [-0.0, 5.55, 11.15], [-0.0, 0.63, 12.17], [-7.68, 5.11, 12.47], [-7.68, 3.56, 13.43], [-7.68, 0.21, 13.43], [-7.68, 2.01, 14.4], [-6.14, 6.52, 14.72], [-9.22, 4.97, 15.69], [-9.22, 1.62, 15.69], [-9.22, 3.42, 16.66], [-7.68, 1.22, 16.98], [-7.68, 6.38, 17.95], [-7.68, 3.02, 17.95], [-7.68, 4.83, 18.92], [-6.14, 2.63, 19.24], [-9.22, 1.08, 20.21], [-9.22, 4.43, 20.21], [-9.22, 6.23, 21.17], [-7.68, 4.04, 21.5], [-7.68, 2.48, 22.46], [-7.68, 5.84, 22.46], [-7.68, 0.93, 23.43], [-6.14, 5.44, 23.75], [-9.21, 3.9, 24.75], [-0.0, 0.55, 24.72], [-0.01, 2.34, 25.7], [-7.68, 0.14, 25.96], [-7.68, 5.17, 26.69], [-7.67, 1.91, 27.01], [-7.62, 3.69, 27.78], [-6.14, 1.55, 28.25], [-0.68, 0.09, 29.1], [-9.11, 4.45, 28.87], [-7.55, 5.28, 29.76], [-1.57, 5.32, 52.63], [-4.76, 5.32, 52.47], [-8.11, 0.29, 52.23], [-3.05, 0.29, 51.78], [-9.06, 5.32, 50.7], [-4.28, 5.32, 50.46], [-7.3, 0.29, 50.36], [-1.44, 0.29, 49.9], [-8.88, 5.33, 48.01], [-3.03, 5.31, 47.63], [-6.16, 0.33, 47.58], [-1.27, 0.29, 47.28], [-7.14, 5.34, 46.06], [-2.25, 5.3, 45.75], [-5.38, 0.32, 45.7], [-8.74, 0.3, 45.32], [-6.94, 5.33, 43.36], [-1.09, 5.31, 42.98], [-4.22, 0.33, 42.93], [-8.54, 0.29, 42.62], [-5.2, 5.34, 41.41], [-0.3, 5.3, 41.1], [-3.44, 0.32, 41.05], [-6.8, 0.3, 40.67], [-5.0, 5.33, 38.71], [-8.36, 5.31, 38.33], [-2.28, 0.33, 38.28], [-6.6, 0.29, 37.97], [-3.26, 5.34, 36.75], [-7.58, 5.3, 36.45], [-1.5, 0.32, 36.4], [-4.86, 0.31, 36.05], [-3.1, 5.32, 34.07], [-6.49, 5.34, 33.8], [-0.33, 0.24, 33.59], [-4.73, 0.31, 33.39], [-1.4, 5.3, 32.08], [-5.68, 5.33, 31.91], [-8.9, 0.34, 31.63], [-3.03, 0.36, 31.5], [-1.57, 1.97, 52.63], [-4.76, 1.96, 52.47], [-8.11, 3.65, 52.23], [-3.05, 3.64, 51.78], [-9.06, 1.97, 50.7], [-4.28, 1.97, 50.46], [-7.3, 3.64, 50.36], [-1.44, 3.64, 49.9], [-8.88, 1.98, 48.01], [-3.03, 1.96, 47.63], [-6.16, 3.68, 47.58], [-1.27, 3.64, 47.28], [-7.14, 1.99, 46.06], [-2.25, 1.95, 45.75], [-5.38, 3.67, 45.7], [-8.74, 3.65, 45.32], [-6.94, 1.98, 43.36], [-1.09, 1.96, 42.98], [-4.22, 3.68, 42.93], [-8.54, 3.64, 42.62], [-5.2, 1.99, 41.41], [-0.3, 1.95, 41.1], [-3.44, 3.67, 41.05], [-6.8, 3.65, 40.67], [-5.0, 1.98, 38.71], [-8.36, 1.96, 38.33], [-2.28, 3.68, 38.28], [-6.6, 3.64, 37.97], [-3.26, 1.99, 36.75], [-7.58, 1.95, 36.45], [-1.5, 3.67, 36.4], [-4.87, 3.66, 36.05], [-3.1, 2.0, 34.11], [-6.51, 1.98, 33.72], [-0.31, 3.66, 33.57], [-4.76, 3.66, 33.37], [-1.41, 1.96, 32.26], [-5.73, 1.98, 31.84], [-8.93, 3.57, 31.56], [-3.01, 3.56, 31.39]], "relaxed_positions_A": [[-6.15, 3.31, 7.85], [-4.61, 1.1, 9.53], [-4.61, 3.41, 8.94], [-4.61, 6.05, 9.97], [-3.08, 3.78, 10.28], [-6.15, 2.24, 11.28], [-6.14, 5.55, 11.15], [-6.14, 0.63, 12.17], [-4.61, 5.11, 12.47], [-4.61, 3.56, 13.43], [-4.61, 0.21, 13.43], [-4.61, 2.01, 14.4], [-3.07, 6.52, 14.72], [-6.14, 4.97, 15.69], [-6.14, 1.62, 15.69], [-6.14, 3.42, 16.66], [-4.61, 1.22, 16.98], [-4.61, 6.38, 17.95], [-4.61, 3.02, 17.95], [-4.61, 4.83, 18.92], [-3.07, 2.63, 19.24], [-6.14, 1.08, 20.21], [-6.14, 4.43, 20.21], [-6.14, 6.23, 21.17], [-4.61, 4.04, 21.5], [-4.61, 2.48, 22.46], [-4.61, 5.84, 22.46], [-4.61, 0.93, 23.43], [-3.07, 5.44, 23.75], [-6.16, 3.89, 24.73], [-6.14, 0.54, 24.72], [-6.14, 2.34, 25.69], [-4.59, 0.12, 25.98], [-4.41, 5.17, 26.77], [-4.58, 1.91, 27.03], [-4.47, 3.68, 27.86], [-3.07, 1.5, 28.25], [-6.9, 0.09, 28.99], [-6.05, 4.51, 28.74], [-4.6, 5.29, 29.8], [-3.08, 3.31, 7.85], [-1.54, 1.1, 9.53], [-1.54, 3.41, 8.94], [-1.54, 6.05, 9.97], [-0.0, 3.78, 10.28], [-3.08, 2.24, 11.28], [-3.07, 5.55, 11.15], [-3.07, 0.63, 12.17], [-1.54, 5.11, 12.47], [-1.54, 3.56, 13.43], [-1.54, 0.21, 13.43], [-1.54, 2.01, 14.4], [0.0, 6.52, 14.72], [-3.07, 4.97, 15.69], [-3.07, 1.62, 15.69], [-3.07, 3.42, 16.66], [-1.54, 1.22, 16.98], [-1.54, 6.38, 17.95], [-1.54, 3.02, 17.95], [-1.54, 4.83, 18.92], [0.0, 2.63, 19.24], [-3.07, 1.08, 20.21], [-3.07, 4.43, 20.21], [-3.07, 6.23, 21.17], [-1.54, 4.04, 21.5], [-1.54, 2.48, 22.46], [-1.54, 5.84, 22.46], [-1.54, 0.93, 23.43], [0.0, 5.44, 23.75], [-3.07, 3.9, 24.76], [-3.07, 0.55, 24.72], [-3.06, 2.33, 25.71], [-1.54, 0.12, 25.99], [-1.59, 5.18, 26.82], [-1.53, 1.91, 27.03], [-1.51, 3.68, 27.91], [0.0, 1.53, 28.26], [-3.75, 0.12, 29.21], [-2.99, 4.35, 29.08], [-1.37, 5.29, 29.94], [-0.0, 3.31, 7.85], [-7.68, 1.1, 9.53], [-7.68, 3.41, 8.94], [-7.68, 6.05, 9.97], [-6.15, 3.78, 10.28], [-0.0, 2.24, 11.28], [-0.0, 5.55, 11.15], [-0.0, 0.63, 12.17], [-7.68, 5.11, 12.47], [-7.68, 3.56, 13.43], [-7.68, 0.21, 13.43], [-7.68, 2.01, 14.4], [-6.14, 6.52, 14.72], [-9.22, 4.97, 15.69], [-9.22, 1.62, 15.69], [-9.22, 3.42, 16.66], [-7.68, 1.22, 16.98], [-7.68, 6.38, 17.95], [-7.68, 3.02, 17.95], [-7.68, 4.83, 18.92], [-6.14, 2.63, 19.24], [-9.22, 1.08, 20.21], [-9.22, 4.43, 20.21], [-9.22, 6.23, 21.17], [-7.68, 4.04, 21.5], [-7.68, 2.48, 22.46], [-7.68, 5.84, 22.46], [-7.68, 0.93, 23.43], [-6.14, 5.44, 23.75], [-9.21, 3.9, 24.74], [-0.01, 0.55, 24.72], [-0.01, 2.34, 25.7], [-7.68, 0.13, 25.96], [-7.66, 5.16, 26.67], [-7.67, 1.92, 27.0], [-7.62, 3.69, 27.76], [-6.15, 1.54, 28.24], [-0.7, 0.11, 29.09], [-9.11, 4.46, 28.83], [-7.56, 5.29, 29.72], [-1.59, 5.33, 52.67], [-4.78, 5.33, 52.51], [-8.12, 0.3, 52.27], [-3.07, 0.3, 51.82], [-9.08, 5.33, 50.74], [-4.3, 5.33, 50.5], [-7.31, 0.3, 50.4], [-1.46, 0.3, 49.95], [-8.9, 5.34, 48.05], [-3.05, 5.32, 47.67], [-6.18, 0.34, 47.62], [-1.29, 0.3, 47.32], [-7.16, 5.35, 46.1], [-2.26, 5.31, 45.8], [-5.4, 0.33, 45.74], [-8.76, 0.31, 45.36], [-6.96, 5.34, 43.4], [-1.11, 5.32, 43.02], [-4.24, 0.34, 42.97], [-8.56, 0.3, 42.67], [-5.22, 5.35, 41.45], [-0.32, 5.31, 41.14], [-3.46, 0.33, 41.09], [-6.82, 0.31, 40.71], [-5.02, 5.34, 38.75], [-8.38, 5.32, 38.37], [-2.3, 0.34, 38.32], [-6.62, 0.3, 38.01], [-3.27, 5.35, 36.8], [-7.6, 5.31, 36.49], [-1.52, 0.33, 36.44], [-4.88, 0.32, 36.08], [-3.1, 5.33, 34.1], [-6.51, 5.35, 33.84], [-0.33, 0.26, 33.59], [-4.75, 0.31, 33.43], [-1.41, 5.32, 32.08], [-5.72, 5.34, 31.94], [-8.9, 0.34, 31.62], [-3.03, 0.35, 31.48], [-1.59, 1.98, 52.67], [-4.78, 1.97, 52.51], [-8.12, 3.65, 52.27], [-3.07, 3.65, 51.82], [-9.08, 1.98, 50.74], [-4.3, 1.98, 50.5], [-7.31, 3.65, 50.4], [-1.46, 3.65, 49.95], [-8.9, 1.99, 48.05], [-3.05, 1.97, 47.67], [-6.18, 3.69, 47.62], [-1.29, 3.65, 47.32], [-7.16, 2.0, 46.1], [-2.26, 1.96, 45.8], [-5.4, 3.68, 45.74], [-8.76, 3.66, 45.36], [-6.96, 1.99, 43.4], [-1.11, 1.97, 43.02], [-4.24, 3.69, 42.97], [-8.56, 3.65, 42.67], [-5.22, 2.0, 41.45], [-0.32, 1.96, 41.14], [-3.46, 3.68, 41.09], [-6.82, 3.66, 40.71], [-5.02, 1.99, 38.75], [-8.38, 1.97, 38.37], [-2.3, 3.69, 38.32], [-6.62, 3.65, 38.01], [-3.27, 2.0, 36.8], [-7.6, 1.96, 36.49], [-1.52, 3.68, 36.44], [-4.89, 3.67, 36.08], [-3.11, 2.0, 34.13], [-6.54, 1.99, 33.73], [-0.36, 3.67, 33.6], [-4.77, 3.68, 33.42], [-1.44, 1.97, 32.25], [-5.71, 1.99, 31.87], [-8.9, 3.6, 31.64], [-3.01, 3.58, 31.36]], "largest_force_eV_per_A": 0.029}, "notes_on_the_results": {"warnings": ["Alone, the slab of CuRhO₂ carries a field, by which its bare levels were moved 0.13 eV.", "Alone, the slab of CuRhO₂ has states deep in its gap, as a face that isn't fully reconstructed does. Its bare levels, the dipole and the work may therefore be far from a real surface's, and so may the line-up where the crystals hardly bond.", "The joined cell has next to no gap in r²SCAN, so the offsets depend on how the states there are filled.", "The joined cell has rearranged, moving an atom of O in CuRhO₂ by 2.5 Å, and another search could end elsewhere.", "Alone, the slab of CuRhO₂ has rearranged, moving an atom of O by 2.4 Å, much as in the joined cell. Its bare levels are that slab's, and the work is measured against it."]}, "run_times": ["structure search with the learned potential PET-MAD and D3 (200 atoms): 631 s on 16 vCPUs (AMD EPYC).", "r²SCAN+rVV10 potentials and edges of a bulk crystal in our DFT code, 2 runs (4 to 8 atoms): 4 to 7 s each on 16 vCPUs (AMD EPYC).", "HSE06 band edges of a bulk crystal in our DFT code, 2 runs (4 to 8 atoms): 6 to 7 s each on 16 vCPUs (AMD EPYC).", "r²SCAN+rVV10 relaxation of a slab in our DFT code, 3 runs (80 to 200 atoms): 168 to 1,409 s each on 16 vCPUs (Intel Xeon).", "r²SCAN+rVV10 single point of a slab in our DFT code, 3 runs (80 to 200 atoms): 68 to 605 s each on 16 vCPUs (Intel Xeon)."]}